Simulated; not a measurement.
{"reaction": "Pt(CH3)2(cod) + BH3 → PtH(CH3)(cod) + BH2CH3", "what": "Exchange of ligands in the gas: CH3 on Pt changes places with H on the B of BH3.", "abbreviations": {"cod": "1,5-cyclooctadiene, C8H12"}, "about": "One reaction of two uncharged molecules in the gas. The first is a precursor for atomic layer or chemical vapour deposition, a fragment of one or the product of its earlier exchanges, and the other a co-reactant, etchant, by-product or radical that it may meet. Such reactions run where doses overlap, and are only analogues of those on a surface. The reaction was listed by rule, so the same pair may react faster in another way, and its molecules may never have been made. Each is taken as a monomer, though some, such as BH3 and many of Al's, dimerise. Formulas show which atoms are joined, and no multiple bonds.", "method": {"program": "PySCF 2.15.1, in Gaussian basis sets with density fitting. Elements beyond Kr have scalar-relativistic core potentials, and lighter ones no relativity.", "search": "The learned potential OrbMol-v2 searched each molecule's shapes, conformers and spins. It sought the path from random guesses with the bonds half made, and by drawing the free molecules together, and followed each saddle down on both sides. Isomers of one complex are taken to interconvert freely.", "structures": "The lowest few forms of each molecule and the lowest path's saddles were relaxed in ωB97X-D3(BJ), in def2-TZVP with def2-SVP on C and H. So were that path's intermediates, and the reactants' complex and the deepest one where the potential binds them by over 34 kJ/mol, in one whole spin. That functional also gave the harmonic vibrations (by finite differences), the dipoles, the Mayer bond orders and the Hirshfeld charges, whose free atoms are spherical, spin-restricted Hartree–Fock ones.", "energies": "Single points on those structures in def2-TZVPD, with no counterpoise correction. ωB97M-V is the main method, and each molecule has the spin that is lowest in it. Open shells are unrestricted, and so is a singlet saddle, pair's complex or molecule with a partly filled d shell, where ωB97X-D3(BJ) finds that lower. Those states were tested for stability only in that functional, from which the others start. The d⁰ molecules of Cr, Ru and Os were tested too, unless a doubt says otherwise, but are taken as open shells only where all four functionals prefer that by 8 kJ/mol or more, since exact exchange favours it. Other singlet molecules are restricted and untested. r²SCAN has no exact exchange, and usually puts barriers too low. Spin–orbit coupling is left out, but for the levels of free O, OH and halogen atoms, which are from separate first-order PBE0 runs in our DFT code.", "thermal_terms": "Ideal gases at 1 bar, of rigid rotors with unscaled harmonic vibrations, each in one conformer. The entropy of modes under about 100 cm⁻¹ is damped by Grimme's formula. All the methods share these terms.", "rates": "Transition-state theory from the free reactants over each saddle, with Eckart's tunnelling. That is in series with their meeting, as hard spheres 5 Å across, and with the products' parting, by detailed balance with such a meeting (or for a single product, with its falling apart at kT/h). They're forward rates, in the limit of high pressure, with any complex in a steady state. An error of 10 kJ/mol changes one eightfold at 300 °C. The shared entropies' error can be tenfold too, and isn't in the spread."}, "known_errors": ["Against measurements on small molecules, ωB97M-V missed three of our five marks. Its reaction enthalpies are off by 7 kJ/mol on average (8%) in 27 cases with no transition metal, which passed, and by 20 (24%) in 14 with one, which missed. Its 16 rates of abstraction are off threefold on average, which passed. Its 12 other rates are off twentyfold, and their changes between like cases by 106%, which missed. The worst are its only two of transition metals: Ti(NMe2)4 with NH3 is ten million times too slow, for no known reason, and Fe(CO)4 with H2, which changes spin, 20,000 times too fast. Its 20 activation energies are off by 7 kJ/mol (42%), which missed. In that order CCSD(T), which lacks that Ti case, is off by 6%, 16%, elevenfold, eightfold and 21%. Four more cases have no calculated rate. Nearly all the rates are of silanes and germanes, and none is of Mo, W, Ru, Rh or Ir, nor of an exchange between centres, a silylation, an addition to an oxo or a transfer of O.", "In 47 random cases with a rate, most of them small, a separate search from other random starts gave one over ten times higher in 1 (2%), by 300,000 times, and over ten times lower in 2.", "DFT refines only the potential's lowest saddle for a stage, unless that fails. "], "molecules": {"Pt(CH3)2(cod)": {"spin": "singlet", "reacting_bonds": ["Pt–C 2.06 Å, order 0.93"], "charges_e": ["Pt +0.36"], "dipole_D": 3.82, "symmetry_number": 2}, "BH3": {"spin": "singlet", "reacting_bonds": ["B–H 1.20 Å, order 0.98"], "charges_e": ["B +0.18"], "dipole_D": 0.0, "symmetry_number": 6}, "PtH(CH3)(cod)": {"spin": "singlet", "reacting_bonds": ["Pt–H 1.59 Å, order 0.92"], "charges_e": ["Pt +0.27"], "dipole_D": 4.08, "symmetry_number": 1}, "BH2CH3": {"spin": "singlet", "reacting_bonds": ["B–C 1.56 Å, order 1.16"], "charges_e": ["B +0.18"], "dipole_D": 0.71, "symmetry_number": 1}}, "reaction_enthalpy_at_298_K_kJ_mol": {"ωB97M-V": -52.6, "PW6B95-D3(BJ)": -52.7, "PBE0-D3(BJ)": -54.9, "r²SCAN-D4": -53.7, "range": "2.3 kJ/mol, 4% of their mean size", "signs": "agree"}, "of_which_zero_point_kJ_mol": 2.2, "reaction_entropy_at_298_K_J_mol_K": 34.0, "ωB97M-V_reaction_free_energy_at_1_bar_kJ_mol": {"100 °C": -65.3, "200 °C": -68.7, "300 °C": -72.0, "400 °C": -75.3}, "paths": [{"whole_spin": "singlet", "tries": 208, "path": "The lowest found. A lower one may exist.", "stages": [{"imaginary_mode_cm-1": "214i", "enthalpy_over_the_free_reactants_at_298_K_kJ_mol": {"ωB97M-V": -13.7, "PW6B95-D3(BJ)": -17.9, "PBE0-D3(BJ)": -22.3, "r²SCAN-D4": -19.6, "range": "8.6 kJ/mol, 47% of their mean size", "signs": "agree"}, "of_which_zero_point_kJ_mol": 12.5, "entropy_at_298_K_J_mol_K": -153.5, "parting": ["Pt–C 2.13 Å, order 0.77", "B–H 1.22 Å, order 0.90"], "forming": ["Pt–H 2.31 Å, order 0.03", "B–C 2.21 Å, order 0.34"], "other_bonds_between_the_two": ["Pt–B 2.52 Å, order 0.21"], "charge_on_the_first_reactants_atoms_e": 0.3, "structure_Å": "Pt 0.00 0.00 0.00; C 1.29 0.15 -1.68; H 2.34 -0.16 -1.58; H 1.20 0.92 -2.45; H 0.73 -0.72 -2.08; C -1.37 1.05 -1.11; H -1.45 0.61 -2.12; H -2.38 1.04 -0.66; H -1.05 2.09 -1.23; C -1.56 -0.98 1.16; H -2.45 -0.96 0.52; C -1.20 0.23 1.78; H -1.84 1.10 1.59; C -0.28 0.36 2.98; H -0.86 0.17 3.91; H 0.04 1.41 3.02; C 0.96 -0.54 2.94; H 0.75 -1.52 3.38; H 1.75 -0.09 3.56; C 1.52 -0.74 1.54; H 2.41 -0.16 1.28; C 1.18 -1.78 0.70; H 1.86 -1.99 -0.14; C 0.16 -2.86 0.98; H 0.62 -3.66 1.59; H -0.10 -3.32 0.01; C -1.13 -2.35 1.65; H -1.02 -2.33 2.74; H -1.94 -3.07 1.45; B 1.60 1.91 -0.38; H 2.77 1.65 -0.26; H 1.27 2.72 -1.20; H 0.98 1.98 0.66"}], "lowest_complexes_found": [{"what": "the products' complex", "enthalpy_over_the_free_reactants_at_298_K_kJ_mol": {"ωB97M-V": -129.3, "PW6B95-D3(BJ)": -138.5, "PBE0-D3(BJ)": -150.3, "r²SCAN-D4": -143.8, "range": "21.0 kJ/mol, 15% of their mean size", "signs": "agree"}, "entropy_at_298_K_J_mol_K": -159.0, "parting": ["Pt–C 3.44 Å, order 0.00", "B–H 1.32 Å, order 0.60"], "forming": ["Pt–H 1.84 Å, order 0.35", "B–C 1.61 Å, order 1.14"], "other_bonds_between_the_two": ["Pt–B 2.28 Å, order 0.28", "Pt–H 1.85 Å, order 0.30"], "charge_on_the_first_reactants_atoms_e": 0.27}, {"what": "the reactants' complex", "enthalpy_over_the_free_reactants_at_298_K_kJ_mol": {"ωB97M-V": -36.2, "PW6B95-D3(BJ)": -43.8, "PBE0-D3(BJ)": -41.0, "r²SCAN-D4": -45.0, "range": "8.8 kJ/mol, 21% of their mean size", "signs": "agree"}, "entropy_at_298_K_J_mol_K": -138.7, "parting": ["Pt–C 2.04 Å, order 1.01", "B–H 1.20 Å, order 0.93"], "forming": ["Pt–H 2.86 Å, order 0.03", "B–C 2.99 Å, order 0.04"], "other_bonds_between_the_two": ["Pt–B 2.53 Å, order 0.33"], "charge_on_the_first_reactants_atoms_e": 0.27}]}], "rates": {"°C": [100, 200, 300, 400], "log10_rate_constant_cm3_per_molecule_and_s": {"ωB97M-V": [-12.5, -12.8, -12.9, -13.0], "PW6B95-D3(BJ)": [-12.0, -12.3, -12.5, -12.7], "PBE0-D3(BJ)": [-11.3, -11.8, -12.1, -12.3], "r²SCAN-D4": [-11.7, -12.1, -12.4, -12.5], "range": [1.2, 1.0, 0.8, 0.7]}, "ωB97M-V_log10_chance_per_collision": [-3.3, -3.6, -3.8, -3.9], "ωB97M-V_limited_at_300_°C_by": "a saddle", "ωB97M-V_tunnelling_factor_at_the_highest_saddle": [1.0, 1.0, 1.0, 1.0]}, "doubts": ["Some of these results are doubtful; see the notes after them."], "notes_on_the_results": {"doubts": ["Its highest saddle lies below the free reactants in electronic energy, where transition-state theory overstates the rate. No barrier was sought on the way into the complex before it."]}, "run_times": ["search over shapes, conformers and spins, with the learned potential OrbMol-v2, 2 runs (26 to 29 atoms): 114 to 180 s each on 16 vCPUs (AMD EPYC, Intel Xeon).", "ωB97X-D3(BJ) relaxations and vibrations, and single points in four functionals, in PySCF, 2 runs (26 to 29 atoms): 2,354 to 2,460 s each on 8 vCPUs (AMD EPYC).", "search over shapes, conformers and spins, with the learned potential OrbMol-v2, 2 runs (4 to 7 atoms): 12 to 16 s each on 4 vCPUs (AMD EPYC, Intel Xeon).", "ωB97X-D3(BJ) relaxations and vibrations, and single points in four functionals, in PySCF, 2 runs (4 to 7 atoms): 14 to 70 s each on 4 vCPUs (AMD EPYC, Intel Xeon).", "search for a reaction's path, with the learned potential OrbMol-v2, 2 runs (33 atoms): 1,985 to 2,205 s each on 16 vCPUs (AMD EPYC).", "ωB97X-D3(BJ) saddle search and vibrations, and single points in four functionals, in PySCF (33 atoms): 2,589 s on 16 vCPUs (AMD EPYC).", "ωB97X-D3(BJ) relaxation of a complex, its vibrations, and single points in four functionals, in PySCF, 2 runs (33 atoms): 2,631 to 3,458 s each on 16 vCPUs (AMD EPYC, Intel Xeon)."]}